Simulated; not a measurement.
{"material": "P6/mmm YSi₂(10-10) on I-42m Ag₂ZnSnS₄(110)", "family": "metals on semiconductors and insulators", "design": {"substrate": "Ag2ZnSnS4", "film": "YSi2 P6/mmm", "fit": 1}, "method": "One abrupt interface between two stoichiometric slabs in vacuum, at 0 K, with the film strained to the substrate. Indices are on the axes of each space group's standard setting. Each crystal was relaxed beforehand in r²SCAN+rVV10 in VASP. The learned potential PET-MAD ranked its faces and endings, and with D3 chose the arrangement, and but for magnetic metals and some other magnets set the film's thinning and inner displacements and each slab's far face, which DFT holds as they are. r²SCAN+rVV10 in our DFT code (PAW, 480 eV, dipole correction) relaxed up to 6 Å on each side of the interface, and the same atoms of each slab alone, for up to three pairs of endings. The values are those of the pair with the highest work of separation less the cost of its two cuts, which is the potential's less what the bare slabs gain in DFT. Band edges are those of the unstrained bulk crystals in HSE06, plus any spin–orbit shift from r²SCAN in VASP, lined up by the atoms' potentials in each slab's middle, and followed to the interface along any field there.", "check_against_measurements": {"summary": "The barriers were compared with published measurements on 249 pairs, whatever face was measured and with a pair's two barriers related by its measured gap, and were 0.45 eV off for electrons and 0.53 for holes (root mean square), with the largest misses on wide gaps. Their differences between two substrates under one metal beat predicting none, though for electrons only narrowly without the gaps of over 5 eV, but those between two metals on one substrate didn't: they were 0.44 eV off against 0.38, though 70% of those measured at 0.2 eV or more had the right sign. The works were compared with those of 62 pairs, mostly from liquid drops on ceramics or glass and then raised by 28% (the median by which the solid metals' calculated surface energies exceed their liquids' measured surface tensions), and were 0.76 J/m² too high on average, most of all on nitrides, SiC and diamond, and their differences were worse than predicting none (1.04 against 0.54 J/m²). The dipole is unchecked. Where two metals' barriers were calculated to differ by 0.65 eV or more, the measured difference was typically a third of that, so a ranking of metals is the calculation's, and may not hold in real contacts. The 25 electron barriers that were calculated at 0.6 eV or less, with 1.5 eV or more for holes, were 0.5 eV too low on average. About a fifth of the library was added after this comparison: most of its magnets, ordered alloys and semimetals, every crystal of over 24 atoms, and those with Pr, Nd or a noble gas. Eleven electron barriers with those metals, seven of them Cr's, were then 0.77 eV off, or 0.43 without Cr on BN, which was 2.2 eV too low. Three more were stopped unfinished.", "properties": {"electron barrier": {"bar": "missed, with an error in a change of substrate of 0.63 eV, against a bar of 0.40 and 1.31 for predicting no change", "least_change_taken_as_resolved": "0.65 eV"}, "hole barrier": {"bar": "missed, with an error in a change of substrate of 0.80 eV, against a bar of 0.40 and 1.71 for predicting no change", "least_change_taken_as_resolved": "0.8 eV"}}, "failed": {"a barrier's change between two metals on one substrate": "an error of 0.44 eV, against a bar of 0.40 and 0.38 for predicting no change", "work of separation": "an error in a change of 1.04 J/m², against a bar of 0.45 and 0.54 for predicting no change"}}, "known_limit": "Against measurements of liquid metals on crystals with a gap, this method's works of separation did worse than predicting no change. They are those of ideal, clean faces, and can be many times the measured ones, above all on diamond, SiC and nitrides. Our DFT code often warns that a k-mesh, which is shifted off Γ, lacks the crystal's symmetry. For 107 bulk crystals with that warning, the HSE06 gaps were within 0.1 eV of VASP's. Its effect on the slabs is untested.", "warnings": ["Nothing tests how far the two crystals would react in time, or whether this interface could be grown. Other faces, endings or oxygen contents can give very different values."], "caution": "Some of these results are doubtful; see the notes after them.", "substrate": {"formula": "Ag2ZnSnS4", "space_group": "I-42m", "lattice_lengths_A": [5.451, 5.451, 12.152], "face": "(110)", "cells_in_the_ending": 1, "outer_planes_before_relaxing": "AgS, ZnSnS₂ at 2.0 Å (the cut goes through a plane of Ag₂S₂, and leaves it partly filled, with AgS)", "on_the_relaxed_bare_face": "each element's outermost atom lies at a depth of 0.0 Å for S, 0.9 Å for Ag, 2.0 Å for Sn and 2.6 Å for Zn", "hse06_gap_eV": 1.32, "r2scan_rvv10_gap_without_spin_orbit_coupling_eV": 0.64, "spin_orbit_coupling_included": true, "bare_ionisation_energy_eV": 6.51, "bare_electron_affinity_eV": 5.18}, "film": {"formula": "YSi2", "space_group": "P6/mmm", "lattice_lengths_A": [4.067, 4.067, 3.975], "face": "(10-10)", "cells_in_the_ending": 1, "outer_planes_before_relaxing": "Si, Y at 1.2 Å, Si at 2.3 Å", "on_the_relaxed_bare_face": "each element's outermost atom lies at a depth of 0.0 Å for Si and 1.1 Å for Y", "note": "The lattice lengths are the unstrained crystal's, and the bare levels the strained film's.", "bare_work_function_eV": 4.53}, "fit": "6 cells of YSi₂(10-10) on 2 of Ag₂ZnSnS₄(110), with [0001] along [1-10], in 93.7 Å² and 168 atoms; the film is strained by −0.4% and −3.0% in the plane and +1.5% along its normal", "values": {"electron_barrier_eV": 0.37, "hole_barrier_eV": 0.95, "work_of_separation_J_per_m2": 1.02, "shortest_distance_across_A": 2.21, "interface_dipole_eV": -1.03}, "standard_errors": {}, "definitions": {"electron_barrier_eV": "The substrate's conduction edge less the Fermi level.", "hole_barrier_eV": "The Fermi level less the substrate's valence edge.", "work_of_separation_J_per_m2": "The energy to part the interface into two relaxed slabs, with the film still strained.", "shortest_distance_across_A": "The shortest distance between an atom of the substrate and one of the film.", "interface_dipole_eV": "How far joining raises the film's levels against the substrate's, from where a common vacuum level puts them."}, "search": ["the learned potential PET-MAD, with D3's dispersion, relaxed 32 placings, and has a work of separation of 1.08 J/m² for this one", "Ag₂ZnSnS₄ ends, before relaxing and in one cell of its face, in AgS, ZnSnS₂ at 2.0 Å (the cut goes through a plane of Ag₂S₂, and leaves it partly filled, with AgS)", "YSi₂ ends, before relaxing and in one cell of its face, in Si, Y at 1.2 Å, Si at 2.3 Å"], "other_endings": [], "bonding": "shortest distance across 2.21 Å (Si–S, the film's atom first); contacts within 1.17 times their covalent radii and 0.7 Å of both atoms' shortest: Si–S 5.3 per nm² at 2.21–2.45 Å, Si–Ag 4.3 per nm² at 2.45–2.57 Å, Y–S 3.2 per nm² at 2.81–2.92 Å, Y–Ag 2.1 per nm² at 3.08–3.16 Å", "structure": {"cell_A": [[4.129, 6.509, 0.0], [-10.261, 6.509, 0.0], [0.0, 0.0, 51.2]], "symbols": "S Ag Zn Sn S S S Ag Ag S Zn Sn S S S Ag Ag S Zn Sn S S S Ag Ag S Zn Sn S S S Ag Ag S Zn Sn S S S Ag Ag S Zn Sn S S Ag S S Ag Zn Sn S S S Ag Ag S Zn Sn S S S Ag Ag S Zn Sn S S S Ag Ag S Zn Sn S S S Ag Ag S Zn Sn S S S Ag Ag S Zn Sn S S Ag S Si Y Si Si Y Si Si Y Si Si Y Si Si Y Si Si Y Si Si Y Si Si Y Si Si Y Si Si Y Si Si Y Si Si Y Si Si Y Si Si Y Si Si Y Si Si Y Si Si Y Si Si Y Si Si Y Si Si Y Si Si Y Si Si Y Si Si Y Si Si Y Si", "substrate_atoms": 96, "positions_from_the_learned_potential_A": [[-2.11, 5.61, 6.85], [0.05, 5.73, 7.71], [1.78, 3.29, 9.47], [-2.94, 6.49, 8.84], [1.97, 5.53, 9.04], [-0.13, 2.4, 8.7], [-6.94, 8.99, 10.92], [-1.34, 3.27, 10.73], [0.46, 6.43, 10.9], [-1.95, 5.74, 10.96], [-3.07, 6.51, 12.85], [-8.2, 9.76, 12.85], [-0.17, 2.34, 12.85], [1.94, 5.67, 12.85], [-1.88, 5.76, 14.73], [0.53, 6.51, 14.78], [-1.53, 3.25, 14.78], [-7.02, 9.01, 14.83], [-8.2, 9.76, 16.7], [-3.07, 6.51, 16.7], [1.89, 5.59, 16.7], [-0.12, 2.42, 16.7], [-7.02, 9.01, 18.58], [-1.53, 3.25, 18.63], [0.53, 6.51, 18.63], [-1.88, 5.76, 18.68], [-3.07, 6.51, 20.56], [-8.2, 9.76, 20.56], [-0.17, 2.34, 20.56], [1.94, 5.67, 20.56], [-1.88, 5.76, 22.44], [0.53, 6.51, 22.49], [-1.53, 3.25, 22.49], [-7.02, 9.01, 22.53], [-8.2, 9.76, 24.41], [-3.07, 6.51, 24.41], [1.89, 5.59, 24.41], [-0.12, 2.42, 24.41], [-7.06, 9.11, 26.31], [-1.4, 3.06, 26.58], [0.61, 6.46, 26.41], [-1.83, 5.66, 26.34], [-0.22, 0.38, 27.92], [-7.61, 9.85, 28.66], [0.13, 2.51, 28.63], [1.94, 5.91, 28.48], [-5.18, 6.44, 30.19], [-8.27, 5.71, 30.57], [-5.17, 12.12, 6.85], [-7.15, 5.73, 7.71], [-1.28, 9.8, 9.47], [-10.14, 6.49, 8.84], [-5.22, 5.53, 9.04], [-3.19, 8.91, 8.7], [-3.87, 2.48, 10.92], [-4.4, 9.78, 10.73], [-6.73, 6.43, 10.9], [-5.01, 12.24, 10.96], [-10.26, 6.51, 12.85], [-1.0, 9.76, 12.85], [-3.24, 8.84, 12.85], [-5.25, 5.67, 12.85], [-9.08, 5.76, 14.73], [-6.66, 6.51, 14.78], [-4.6, 9.76, 14.78], [-3.95, 2.51, 14.83], [-5.13, 3.25, 16.7], [-10.26, 6.51, 16.7], [-5.31, 5.59, 16.7], [-3.19, 8.93, 16.7], [-3.95, 2.51, 18.58], [-4.6, 9.76, 18.63], [-6.66, 6.51, 18.63], [-9.08, 5.76, 18.68], [-10.26, 6.51, 20.56], [-1.0, 9.76, 20.56], [-3.24, 8.84, 20.56], [-5.25, 5.67, 20.56], [-9.08, 5.76, 22.44], [-6.66, 6.51, 22.49], [-4.6, 9.76, 22.49], [-3.95, 2.51, 22.53], [-5.13, 3.25, 24.41], [-10.26, 6.51, 24.41], [-5.31, 5.59, 24.41], [-3.19, 8.93, 24.41], [-3.86, 2.46, 26.14], [-4.6, 9.6, 26.48], [-6.69, 6.64, 26.3], [-5.0, 12.29, 26.45], [-3.37, 6.57, 27.74], [-0.82, 9.32, 28.32], [-3.27, 8.7, 28.43], [-5.29, 5.34, 28.03], [0.31, 7.48, 30.04], [-1.87, 4.2, 30.53], [-5.31, 6.28, 44.35], [-8.05, 5.74, 43.26], [-8.72, 8.45, 42.06], [-7.01, 7.36, 40.84], [-9.76, 6.82, 39.63], [-7.01, 7.36, 38.51], [-5.3, 6.28, 37.31], [-8.05, 5.74, 36.16], [-8.75, 8.45, 34.93], [-7.02, 7.36, 33.72], [-9.82, 6.8, 32.61], [-7.04, 7.57, 31.36], [-1.89, 4.11, 44.35], [-4.63, 3.57, 43.26], [-5.3, 6.28, 42.06], [-3.59, 5.19, 40.84], [-6.34, 4.65, 39.63], [-3.59, 5.19, 38.51], [-1.88, 4.11, 37.31], [-4.61, 3.56, 36.19], [-5.31, 6.25, 34.94], [-3.55, 5.16, 33.82], [-6.38, 4.6, 32.59], [-3.62, 5.15, 31.52], [-8.73, 8.45, 44.35], [-1.21, 1.4, 43.26], [-1.88, 4.11, 42.06], [-0.17, 3.02, 40.84], [-2.91, 2.48, 39.63], [-0.17, 3.02, 38.51], [-8.72, 8.44, 37.31], [-1.19, 1.4, 36.18], [-1.83, 4.09, 34.96], [-0.19, 3.01, 33.66], [-2.86, 2.45, 32.64], [-0.06, 2.8, 31.03], [-3.24, 9.53, 44.35], [-5.98, 8.99, 43.26], [-6.65, 11.7, 42.06], [-4.95, 10.61, 40.84], [-7.69, 10.07, 39.63], [-4.95, 10.61, 38.51], [-3.24, 9.53, 37.31], [-5.99, 8.98, 36.14], [-6.69, 11.71, 34.97], [-4.97, 10.61, 33.8], [-7.8, 10.12, 32.62], [-5.09, 10.4, 31.48], [0.18, 7.36, 44.35], [-2.56, 6.82, 43.26], [-3.23, 9.53, 42.06], [-1.53, 8.44, 40.84], [-4.27, 7.9, 39.63], [-1.53, 8.44, 38.51], [0.18, 7.36, 37.31], [-2.56, 6.81, 36.18], [-3.2, 9.53, 34.97], [-1.46, 8.44, 33.78], [-4.19, 7.88, 32.7], [-1.58, 8.46, 31.47], [-6.67, 11.7, 44.35], [0.86, 4.65, 43.26], [0.19, 7.36, 42.06], [1.89, 6.27, 40.84], [-0.85, 5.73, 39.63], [1.89, 6.27, 38.51], [-6.66, 11.7, 37.31], [0.86, 4.63, 36.18], [0.21, 7.36, 35.0], [1.88, 6.3, 33.77], [-0.79, 5.73, 32.61], [1.97, 6.19, 31.4]], "relaxed_positions_A": [[-2.11, 5.61, 6.85], [0.05, 5.73, 7.71], [1.78, 3.29, 9.47], [-2.94, 6.49, 8.84], [1.97, 5.53, 9.04], [-0.13, 2.4, 8.7], [-6.94, 8.99, 10.92], [-1.34, 3.27, 10.73], [0.46, 6.43, 10.9], [-1.95, 5.74, 10.96], [-3.07, 6.51, 12.85], [-8.2, 9.76, 12.85], [-0.17, 2.34, 12.85], [1.94, 5.67, 12.85], [-1.88, 5.76, 14.73], [0.53, 6.51, 14.78], [-1.53, 3.25, 14.78], [-7.02, 9.01, 14.83], [-8.2, 9.76, 16.7], [-3.07, 6.51, 16.7], [1.89, 5.59, 16.7], [-0.12, 2.42, 16.7], [-7.02, 9.01, 18.58], [-1.53, 3.25, 18.63], [0.53, 6.51, 18.63], [-1.88, 5.76, 18.68], [-3.07, 6.51, 20.56], [-8.2, 9.76, 20.56], [-0.17, 2.34, 20.56], [1.94, 5.67, 20.56], [-1.88, 5.76, 22.44], [0.53, 6.51, 22.49], [-1.53, 3.25, 22.49], [-7.02, 9.01, 22.53], [-8.2, 9.76, 24.41], [-3.07, 6.51, 24.41], [1.89, 5.59, 24.41], [-0.12, 2.42, 24.41], [-7.05, 9.11, 26.32], [-1.39, 3.04, 26.59], [0.62, 6.45, 26.43], [-1.82, 5.65, 26.33], [-0.23, 0.31, 27.92], [-7.63, 9.8, 28.67], [0.11, 2.47, 28.61], [1.94, 5.83, 28.48], [-5.19, 6.5, 30.2], [-8.27, 5.61, 30.56], [-5.17, 12.12, 6.85], [-7.15, 5.73, 7.71], [-1.28, 9.8, 9.47], [-10.14, 6.49, 8.84], [-5.22, 5.53, 9.04], [-3.19, 8.91, 8.7], [-3.87, 2.48, 10.92], [-4.4, 9.78, 10.73], [-6.73, 6.43, 10.9], [-5.01, 12.24, 10.96], [-10.26, 6.51, 12.85], [-1.0, 9.76, 12.85], [-3.24, 8.84, 12.85], [-5.25, 5.67, 12.85], [-9.08, 5.76, 14.73], [-6.66, 6.51, 14.78], [-4.6, 9.76, 14.78], [-3.95, 2.51, 14.83], [-5.13, 3.25, 16.7], [-10.26, 6.51, 16.7], [-5.31, 5.59, 16.7], [-3.19, 8.93, 16.7], [-3.95, 2.51, 18.58], [-4.6, 9.76, 18.63], [-6.66, 6.51, 18.63], [-9.08, 5.76, 18.68], [-10.26, 6.51, 20.56], [-1.0, 9.76, 20.56], [-3.24, 8.84, 20.56], [-5.25, 5.67, 20.56], [-9.08, 5.76, 22.44], [-6.66, 6.51, 22.49], [-4.6, 9.76, 22.49], [-3.95, 2.51, 22.53], [-5.13, 3.25, 24.41], [-10.26, 6.51, 24.41], [-5.31, 5.59, 24.41], [-3.19, 8.93, 24.41], [-3.85, 2.44, 26.12], [-4.58, 9.6, 26.48], [-6.7, 6.65, 26.28], [-4.99, 12.27, 26.43], [-3.37, 6.55, 27.74], [-0.79, 9.34, 28.31], [-3.27, 8.69, 28.43], [-5.3, 5.35, 28.04], [0.29, 7.47, 30.02], [-1.82, 4.21, 30.51], [-5.33, 6.3, 44.33], [-8.06, 5.76, 43.24], [-8.73, 8.47, 42.04], [-7.03, 7.38, 40.83], [-9.77, 6.84, 39.62], [-7.03, 7.38, 38.5], [-5.32, 6.3, 37.3], [-8.05, 5.76, 36.17], [-8.79, 8.48, 34.91], [-7.03, 7.36, 33.78], [-9.81, 6.8, 32.62], [-7.04, 7.55, 31.43], [-1.9, 4.13, 44.33], [-4.64, 3.59, 43.24], [-5.31, 6.31, 42.04], [-3.61, 5.21, 40.83], [-6.35, 4.67, 39.62], [-3.61, 5.21, 38.5], [-1.9, 4.13, 37.3], [-4.6, 3.57, 36.18], [-5.3, 6.24, 34.94], [-3.56, 5.16, 33.8], [-6.37, 4.61, 32.62], [-3.61, 5.18, 31.52], [-8.75, 8.47, 44.33], [-1.22, 1.42, 43.24], [-1.89, 4.14, 42.04], [-0.19, 3.04, 40.83], [-2.93, 2.5, 39.62], [-0.19, 3.04, 38.5], [-8.74, 8.47, 37.3], [-1.21, 1.43, 36.17], [-1.84, 4.09, 34.95], [-0.21, 3.03, 33.63], [-2.88, 2.48, 32.62], [-0.05, 2.79, 30.99], [-3.26, 9.56, 44.33], [-6.0, 9.02, 43.24], [-6.67, 11.73, 42.04], [-4.96, 10.64, 40.83], [-7.71, 10.1, 39.62], [-4.97, 10.64, 38.5], [-3.25, 9.55, 37.3], [-6.0, 8.99, 36.13], [-6.7, 11.73, 34.95], [-4.95, 10.63, 33.85], [-7.8, 10.12, 32.63], [-5.1, 10.39, 31.53], [0.16, 7.39, 44.33], [-2.58, 6.85, 43.24], [-3.25, 9.56, 42.04], [-1.54, 8.47, 40.83], [-4.29, 7.93, 39.62], [-1.54, 8.47, 38.5], [0.17, 7.38, 37.3], [-2.56, 6.83, 36.18], [-3.2, 9.55, 34.96], [-1.47, 8.46, 33.8], [-4.19, 7.88, 32.76], [-1.57, 8.47, 31.48], [-6.68, 11.73, 44.33], [0.84, 4.68, 43.24], [0.17, 7.39, 42.04], [1.88, 6.3, 40.83], [-0.87, 5.76, 39.62], [1.88, 6.3, 38.5], [-6.67, 11.72, 37.3], [0.84, 4.66, 36.17], [0.2, 7.37, 34.98], [1.87, 6.31, 33.77], [-0.83, 5.76, 32.63], [1.96, 6.21, 31.42]], "largest_force_eV_per_A": 0.065}, "notes_on_the_results": {"warnings": ["Ag₂ZnSnS₄'s bare levels, and so the dipole, are those of its partly filled plane, and may be far from a real surface's. So may the line-up, where the crystals hardly bond.", "The joined cell has rearranged, moving an atom of S in Ag₂ZnSnS₄ by 5.2 Å, and another search could end elsewhere.", "The crystals have begun to react or mix, and the values include that. These atoms have lost at least half of their shortest bonds to their own crystal, and are bonded to the other: 1 S of Ag₂ZnSnS₄ (from Sn to Si), 1 Ag of Ag₂ZnSnS₄ (from S to Si) and 1 S of Ag₂ZnSnS₄ (from Ag to Si)."]}, "run_times": ["structure search with the learned potential PET-MAD and D3 (168 atoms): 275 s on 16 vCPUs (Intel Xeon).", "r²SCAN+rVV10 potentials and edges of a bulk crystal in our DFT code (8 atoms): 5 s on 16 vCPUs (AMD EPYC).", "HSE06 band edges of a bulk crystal in our DFT code (8 atoms): 12 s on 16 vCPUs (AMD EPYC).", "r²SCAN+rVV10 relaxation of a slab in our DFT code, 3 runs (72 to 168 atoms): 71 to 365 s each on 16 vCPUs (Intel Xeon).", "r²SCAN+rVV10 single point of a slab in our DFT code (168 atoms): 296 s on 60 vCPUs (Intel Xeon).", "r²SCAN+rVV10 single point of a slab in our DFT code, 2 runs (72 to 96 atoms): 90 to 124 s each on 16 vCPUs (AMD EPYC, Intel Xeon)."]}